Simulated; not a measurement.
{"formula": "TmBO3", "space_group": "C2/c", "property": "effective masses", "method": {"name": "r²SCAN without spin–orbit coupling or phonons, as the bare bands' conductivity masses, averaged over each edge's carriers at 300 K", "program": "Our DFT code and BoltzTraP2 26.3.1"}, "notes": ["A carrier's mass is the harmonic mean over directions.", "The distance to the next band is the least at one k-point, among the states within 0.1 eV of the edge.", "Real 4f levels, which are left out, can lie within the gap, and then take the place of a band edge.", "Coordinates of k are in the reciprocal axes of the conventional cell.", "The remaining notes are on the crystal's structure and ground state.", "Tm is calculated as trivalent, with its 4f electrons held in the core, so their moment and levels are left out. Its PAW file is pslibrary's, regenerated with an added f projector that was set by agreement with VASP.", "Tm's empty 4f level may really lie below the conduction band, and narrow the gap.", "The gap in r²SCAN is usually too narrow, unless a real 4f level lies inside it."], "caution": "Some of these results are doubtful; see the notes after them.", "values": {"electron_mass_mₑ": 1.5, "electron_masses_by_direction_mₑ": {"at 18° from [101]": 1.2, "at 8° from [10−1]": 1.4, "along b": 2.4}, "electron_density_of_states_mass_mₑ": 2.1, "effective_density_of_conduction_states_at_300_K_per_cm3": 7.4e+19, "conduction_bottom_at": "zone-boundary point k = (1, 0, 0)", "distance_to_the_next_conduction_band_eV": 0.17, "hole_mass_mₑ": 3.4, "hole_masses_by_direction_mₑ": {"normal to the ab plane": 1.5, "along b": 7.1, "along a": 14}, "hole_density_of_states_mass_mₑ": 7.4, "effective_density_of_valence_states_at_300_K_per_cm3": 5.1e+20, "valence_top_at": "near k = (0.33, 0, 0.19)", "distance_to_the_next_valence_band_eV": 0.0}, "structure": {"cell": {"a": 11.15, "b": 6.448, "c": 9.44, "beta": 112.76}, "sites": [["Tm", "4c", 0.25, 0.25, 0], ["Tm", "8f", 0.0855, 0.2443, 0.4994], ["B", "4e", 0, 0.8263, 0.25], ["B", "8f", 0.1209, 0.4613, 0.2466], ["O", "4e", 0, 0.3626, 0.25], ["O", "8f", 0.0489, 0.0641, 0.8935], ["O", "8f", 0.1097, 0.3072, 0.7481], ["O", "8f", 0.1256, 0.4075, 0.1001], ["O", "8f", 0.2241, 0.4059, 0.3896]], "relaxed_in": "r²SCAN", "starting_structure": "a guess, made by putting other elements into another crystal's structure, and relaxing or resizing it with learned potentials"}, "ground_state": {"method": "r²SCAN", "program": "our DFT code", "energy_above_hull_meV_per_atom": 0, "magnetic_order_without_4f_moments": "none"}, "notes_on_the_results": {"notes": ["The remaining notes are on the crystal's structure and ground state.", "Only estimates put some other structures of this formula higher, so one may still be lower. They rest partly on a stored DFT result in VASP's r²SCAN, shifted by a fit to the scale of our DFT code's r²SCAN, and partly on structures that a learned potential relaxed, and DFT didn't."], "on_the_method": {"known_error": "We have no test on bands as narrow as its holes', whose masses depend strongly on the functional, and whose real carriers often hop as small polarons."}}, "run_times": {"this_property": ["Our DFT code, r²SCAN single point with band energies, 6 runs (30 atoms, 30 k-points): from 13 s (bands at 57 k-points) to 70 s (bands at 292 k-points) on 16 vCPUs (Intel Xeon), summing to 4.4 min.", "Our DFT code, r²SCAN single point with band energies (30 atoms, 30 k-points, bands at 1 k-point): 15 s on 4 vCPUs (Intel Xeon).", "BoltzTraP2, band interpolation and Boltzmann transport (30 atoms, 10 bands, 678 irreducible k-points): 31 s on 4 vCPUs (AMD EPYC).", "Together these used 74 vCPU-minutes."]}}